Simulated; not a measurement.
{"property": "binding of a point defect to a dislocation", "host": "Au", "host_structure": "fcc", "dislocation": "1/2⟨110⟩ edge dislocation", "burgers_vector": "1/2⟨110⟩, 2.89 Å long", "line": "⟨112⟩", "glide_plane": "{111}", "defect": "Rh in place of Au", "series": ["Substitutes for Au, and its vacancy, at the 1/2⟨110⟩ edge dislocation in Au, by defect", "Rh in place of Au at the dislocations of Au, by dislocation", "Substitutional Rh at the 1/2⟨110⟩ edge dislocation in fcc elements, by host"], "definition": "The defect's energy in the perfect crystal less that at its best place found at the core, each over the same cell without it, so that a positive value means attraction. The defect is defined by the atoms added and removed, and may take any shape.", "cell": "A periodic cell of 744 atoms, 10.0 Å long along the line, has two straight dislocations of opposite sign. Each lies 26 Å from the nearest other, and the cell was strained to cancel its mean normal stresses across the line, which leaves shear stresses of up to 0.5 GPa. Like dislocations repeat every 45 Å on a glide plane, which makes a split or spread core narrower than a lone one. One dislocation takes the defect.", "method": "Plane-wave PAW DFT in our DFT code, at 0 K, with no vibrations or spin–orbit coupling. Every run has a cutoff of 330 eV (the middle of its fade, and below the program's default for many elements), with our DFT code's larger frozen core for Au, and Gaussian smearing of 0.25 eV. PBEsol relaxed the structures, at its own lattice. The values in r²SCAN and RPBE are single points on those, scaled to each one's own volume. Each supercell's energy follows our DFT code's search for lower electronic states, magnetic ones included. The reference is a perfect supercell of 288 atoms with the same length along the line. Forces are under 0.02 eV/Å, with the atoms over 12 Å across the line from the defect held, on a 1×1×2 k-mesh that is shifted by a quarter step. Half-shifted meshes of 2×2×6 and 3×3×6 in the two cells, run from the same moments with no new search, change PBEsol's binding by -0.10 eV, which is added to each method's value. They also decide between places within 0.08 eV.", "search": "At the core the learned potential PET-MAD made 38 relaxations, from unlike sites and from random leaps. DFT relaxed 6 structures: the lowest of those and some sites picked for their strain or bonding. The perfect crystal was searched likewise, with 1 in DFT.", "known_errors": "This kind of calculation narrowly missed its check against measurements. r²SCAN gave 9 of 13 bindings within a factor of 1.5 (median error 18%), while H in Al, N in Fe, O in Ta and Ag in Al were 36 to 70% too weak. Differences between like cases had 13 of 16 signs right, but a median error of 53%, where 50% was allowed. That covers only the hosts Al, Fe, Ni, Cu, Ag, Ta and W. In a test with embedded-atom potentials, this cell bound a vacancy 16% more strongly in Al and 26% more strongly in Cu than a cell over twice as wide. In 5 DFT repeats, a line at least half as long again changed the binding by 0.015 eV (3%) on average. In 11 random cases, a search twice as wide and from another seed changed none by over 0.03 eV (3%). On nine bindings in Al, Cu, Mo and W, eight of them in smaller cells, r²SCAN in VASP differed by 0.012 eV (2%) on average, and by at most 0.035 eV (9%). On 27 in Al, Nb and Ta it differed by 0.029 eV (4%) on average, and most for Fe, whose moments differed too: by 0.12 eV (14%) in Ta, and by 0.23 eV in Nb, where our DFT code found no binding. In 58 tests of r²SCAN, PBEsol and RPBE on small cells, these settings gave forces within 0.5% of those at 600 eV with the default cores.", "doubts": ["Some of these results are doubtful; see the notes after them."], "binding_energy_eV": {"PBEsol": 0.0, "r²SCAN": -0.01, "RPBE": -0.02}, "agreement": "At least one is within 0.03 eV of zero, so the sign is unsure. They span 0.02 eV, or 200% of their mean size.", "by_place": {"about": "PBEsol's binding at each unlike place that it relaxed, on the relaxations' mesh, plus the finer meshes' change of the best place's binding. So the other rows can be 0.1 eV off.", "columns": ["x from the core's middle (Å)", "y", "the clean site's volume (% over the crystal's)", "nearest atoms", "binding (eV)"], "rows": [[-2.9, -5.7, -0.7, "12 Au at 2.79–2.90 Å", 0.0], [15.3, -0.4, 0.0, "12 Au at 2.83–2.87 Å", 0.0, "between the dislocations"], [6.8, -0.8, -1.1, "12 Au at 2.72–3.40 Å", -0.01], [-5.5, -0.9, -1.3, "11 Au at 2.72–2.88 Å", -0.03], [-4.2, -0.9, -1.4, "11 Au at 2.72–2.89 Å", -0.04], [-4.7, 1.6, 5.3, "13 Au at 2.77–3.37 Å", -0.22]]}, "structures_in_PBEsol": {"about": "Of the main states. Atoms are given in Å from the guest, with z along the line, and at the core y normal to {111}. The crystal's nearest neighbours are 2.89 Å apart. A Löwdin charge depends on its basis, and suits only a comparison of the two places.", "clean_core": {"atoms_unlike_the_crystal's_by_common_neighbour_analysis_in_5.00_ang_of_line": {"hcp": 10, "other": 9}}, "at_the_core": {"ang_from_the_core's_middle": 6.4, "side": "the extra half-plane's (compressed)", "clean_site's_Voronoi_volume_percent_over_the_crystal's": -0.7, "nearest_atoms": "12 Au at 2.79–2.90 Å", "ang_off_its_site": 0.01, "host_atoms_that_moved_over_0.3_bonds": 0, "Lowdin_charge_e": -0.2, "moment_added_to_the_cell_muB": 0.0, "atoms": ["Rh 0.00 0.00 0.00", "Au 2.79 -0.01 -0.01", "Au -2.80 0.04 0.04", "Au -1.40 0.01 -2.45", "Au 1.40 0.00 2.46", "Au -1.36 2.37 0.81", "Au -1.42 -2.34 -0.80", "Au 1.42 2.36 0.75", "Au 1.40 -0.01 -2.49", "Au 1.38 -2.37 -0.82", "Au -1.40 0.02 2.49", "Au -0.02 -2.35 1.66", "Au 0.02 2.36 -1.69", "Au -2.79 2.44 -1.65", "Au 0.03 2.39 3.29", "Au 2.82 -2.41 1.68", "Au -2.86 -2.34 1.72", "Au -0.02 -2.39 -3.33", "Au 2.83 2.40 -1.76"]}, "in_the_perfect_crystal": {"nearest_atoms": "12 Au at 2.85–2.86 Å", "ang_off_its_site": 0.0, "host_atoms_that_moved_over_0.3_bonds": 0, "Lowdin_charge_e": -0.19, "moment_added_to_the_cell_muB": 0.0, "atoms": ["Rh 0.00 0.00 0.00", "Au 0.00 -2.33 1.64", "Au 2.85 0.00 0.00", "Au 1.42 -2.33 -0.83", "Au 0.00 2.33 -1.64", "Au -1.43 -2.33 -0.83", "Au -1.42 2.33 0.83", "Au -2.85 0.00 0.00", "Au -1.43 0.00 2.47", "Au 1.42 0.00 2.47", "Au -1.42 0.00 -2.47", "Au 1.43 2.33 0.83", "Au 1.43 0.00 -2.47", "Au 2.89 -2.36 1.67", "Au -2.89 2.36 -1.67", "Au -2.89 -2.36 1.67", "Au 2.89 2.36 -1.67", "Au 0.00 2.36 3.35", "Au 0.00 -2.36 -3.35"]}}, "notes_on_the_results": {"doubts": ["The defect is hardly bound or is repelled, so the value is only that of the best place tried, 6 Å from the core's middle, and would tend to zero farther out."]}, "run_times": ["PBEsol relaxation of the host alone in the dipole's cell, with a search for lower electronic states, in our DFT code (744 atoms): 308 s on one H100.", "a search of a defect's sites and shapes, with the learned potential PET-MAD, 2 runs (288 to 744 atoms): 141 to 203 s each on 16 vCPUs (AMD EPYC 9755).", "PBEsol relaxation of the defect in the dipole's cell, with a search for lower electronic states, in our DFT code, 6 runs (744 atoms): 251 to 312 s each on one H100.", "PBEsol single point of the host alone in the dipole's cell, on a finer mesh, in our DFT code (744 atoms): 249 s on one H100.", "PBEsol single point of the defect in the dipole's cell, on a finer mesh, in our DFT code, 3 runs (744 atoms): 167 to 268 s each on one H100.", "r²SCAN single point of the defect in the dipole's cell, with a search for lower electronic states, in our DFT code (744 atoms): 394 s on one H100.", "r²SCAN single point of the host alone in the dipole's cell, with a search for lower electronic states, in our DFT code (744 atoms): 338 s on one H100.", "RPBE single point of the defect in the dipole's cell, with a search for lower electronic states, in our DFT code (744 atoms): 242 s on one H100.", "RPBE single point of the host alone in the dipole's cell, with a search for lower electronic states, in our DFT code (744 atoms): 200 s on one H100.", "PBEsol relaxation of the host alone in the perfect supercell, with a search for lower electronic states, in our DFT code (288 atoms): 30 s on one H100.", "PBEsol relaxation of the defect in the perfect supercell, with a search for lower electronic states, in our DFT code (288 atoms): 35 s on one H100.", "PBEsol single point of the host alone in the perfect supercell, on a finer mesh, in our DFT code (288 atoms): 30 s on one H100.", "PBEsol single point of the defect in the perfect supercell, on a finer mesh, in our DFT code (288 atoms): 39 s on one H100.", "r²SCAN single point of the defect in the perfect supercell, with a search for lower electronic states, in our DFT code (288 atoms): 60 s on one H100.", "r²SCAN single point of the host alone in the perfect supercell, with a search for lower electronic states, in our DFT code (288 atoms): 42 s on one H100.", "RPBE single point of the defect in the perfect supercell, with a search for lower electronic states, in our DFT code (288 atoms): 35 s on one H100.", "RPBE single point of the host alone in the perfect supercell, with a search for lower electronic states, in our DFT code (288 atoms): 31 s on one H100."]}